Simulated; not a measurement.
{"material": "amorphous Si₈₂La₁₃Al₅ oxynitride with 19% N", "family": "silicate, aluminate and oxynitride glasses", "design": {"Al": 5, "Mg": 0, "Sr": 0, "La": 13, "Y": 0, "Sc": 0, "Ta": 0, "Ti": 0, "nitrogen": 19}, "nominal_atomic_percent": {"Si": 29.88, "La": 4.74, "Al": 1.82, "O": 51.48, "N": 12.08}, "method": "One small cell of this glass, which a learned potential quenched from the melt. r²SCAN in the DFT code relaxed the atoms without spin, in a cell whose volume the potential had set, and HSE06 was run on the result. A gap lies between a cell's highest filled and lowest empty levels at Γ, so tail and defect states count. The formation energy is from the elements' crystals and O₂ and N₂ molecules, with no correction. The quench is many orders of magnitude faster than any real melt's, and the glass has no hydrogen or pores, so a deposited film may be denser or lighter. This composition may crystallise, unmix or lose nitrogen when it is really melted.", "check_against_measurements": "None of these values has been checked against measurements.", "atoms_in_the_cell": {"Al": 1, "La": 3, "N": 10, "O": 41, "Si": 25}, "shows_crystalline_order": false, "formation_energy_ev_per_atom": -2.556, "r2scan_gap_ev": 3.87, "hse06_gap_ev": 5.196, "relaxation": {"converged": true, "steps": 8, "energy_change_ev": -0.105, "largest_force_left_ev_per_angstrom": 0.034}, "structure_from_the_learned_potential": {"cubic_cell_side_angstrom": 10.359, "positions_angstrom": {"Al": [[3.141, 1.256, 7.155]], "La": [[7.144, 4.347, 2.097], [8.711, 5.799, 5.838], [0.759, 9.234, 9.594]], "N": [[6.767, 0.301, 8.315], [9.876, 7.06, 4.016], [2.286, 3.547, 9.848], [2.184, 7.763, 3.04], [3.662, 9.971, 6.241], [4.884, 2.02, 7.029], [0.629, 1.951, 0.414], [7.772, 5.307, 8.187], [9.979, 4.644, 9.727], [9.714, 1.414, 5.165]], "O": [[8.921, 7.303, 9.66], [0.791, 2.576, 3.649], [2.057, 5.679, 8.0], [9.548, 3.495, 7.168], [4.892, 4.647, 5.865], [4.875, 7.502, 1.807], [4.586, 8.974, 3.861], [2.834, 3.356, 7.166], [3.164, 3.408, 3.007], [7.568, 7.802, 2.315], [3.433, 1.627, 1.121], [1.454, 5.15, 4.055], [7.522, 2.09, 6.442], [9.378, 6.182, 1.521], [1.253, 10.261, 3.716], [9.253, 1.154, 2.605], [1.882, 9.756, 1.094], [6.669, 6.449, 0.2], [6.344, 9.067, 0.204], [8.566, 3.661, 3.912], [6.864, 7.895, 8.281], [1.017, 7.081, 10.228], [9.402, 0.909, 7.861], [10.107, 8.761, 2.002], [4.561, 9.002, 8.575], [6.672, 6.369, 5.121], [4.124, 1.114, 3.773], [2.544, 0.937, 8.897], [4.475, 7.265, 6.539], [10.207, 6.992, 7.252], [7.988, 2.707, 9.076], [4.247, 6.364, 4.056], [2.26, 8.237, 7.791], [8.637, 3.03, 1.174], [6.081, 0.181, 5.445], [5.595, 2.791, 2.246], [1.867, 1.411, 5.957], [0.965, 4.318, 1.704], [8.718, 0.523, 0.013], [4.473, 4.506, 8.468], [1.831, 7.02, 5.612]], "Si": [[0.754, 3.691, 0.218], [8.788, 4.067, 8.591], [4.569, 10.275, 4.825], [0.992, 1.12, 4.715], [5.108, 6.223, 5.437], [9.417, 1.625, 1.047], [1.197, 6.78, 4.131], [9.383, 2.306, 3.754], [6.355, 7.766, 1.187], [1.314, 9.166, 2.465], [1.433, 6.922, 7.17], [1.664, 3.916, 3.082], [4.138, 2.177, 2.518], [10.013, 6.276, 10.346], [3.931, 7.677, 3.154], [9.207, 7.489, 2.534], [9.129, 1.973, 6.626], [7.508, 6.657, 9.1], [6.121, 9.191, 8.936], [2.351, 1.835, 10.264], [3.789, 8.601, 7.187], [6.266, 1.106, 6.795], [2.819, 4.368, 8.497], [4.526, 3.64, 7.052], [8.145, 1.091, 8.941]]}}, "structure_relaxed_by_dft": {"cubic_cell_side_angstrom": 10.359, "positions_angstrom": {"Al": [[3.143, 1.296, 7.144]], "La": [[7.12, 4.345, 2.076], [8.716, 5.845, 5.873], [0.754, 9.146, 9.587]], "N": [[6.798, 0.274, 8.292], [9.888, 7.06, 4.033], [2.266, 3.538, 9.822], [2.2, 7.76, 3.049], [3.656, 9.999, 6.232], [4.921, 2.035, 7.063], [0.604, 1.972, 0.413], [7.75, 5.295, 8.188], [9.97, 4.652, 9.726], [9.713, 1.385, 5.157]], "O": [[8.918, 7.287, 9.673], [0.762, 2.579, 3.628], [2.007, 5.658, 7.991], [9.54, 3.5, 7.165], [4.967, 4.662, 5.895], [4.898, 7.497, 1.834], [4.607, 8.949, 3.889], [2.869, 3.359, 7.167], [3.141, 3.378, 3.017], [7.576, 7.816, 2.324], [3.405, 1.621, 1.103], [1.449, 5.138, 4.048], [7.54, 2.071, 6.443], [9.343, 6.166, 1.548], [1.272, 10.273, 3.679], [9.221, 1.166, 2.59], [1.878, 9.737, 1.07], [6.663, 6.443, 0.225], [6.338, 9.064, 0.211], [8.538, 3.641, 3.909], [6.848, 7.873, 8.297], [1.009, 7.046, 10.308], [9.427, 0.91, 7.864], [10.121, 8.735, 1.995], [4.571, 9.034, 8.565], [6.695, 6.433, 5.144], [4.139, 1.095, 3.747], [2.516, 0.945, 8.877], [4.498, 7.299, 6.533], [10.22, 7.072, 7.299], [7.996, 2.691, 9.061], [4.275, 6.347, 4.067], [2.278, 8.222, 7.789], [8.602, 3.046, 1.136], [6.084, 0.189, 5.434], [5.556, 2.802, 2.209], [1.87, 1.454, 5.926], [0.976, 4.345, 1.682], [8.722, 0.522, 0.011], [4.458, 4.551, 8.473], [1.838, 6.989, 5.612]], "Si": [[0.749, 3.696, 0.21], [8.784, 4.063, 8.594], [4.574, 10.268, 4.819], [0.998, 1.13, 4.693], [5.135, 6.237, 5.456], [9.389, 1.649, 1.037], [1.207, 6.77, 4.13], [9.359, 2.293, 3.759], [6.367, 7.77, 1.201], [1.32, 9.152, 2.449], [1.43, 6.927, 7.167], [1.649, 3.911, 3.069], [4.116, 2.164, 2.496], [9.99, 6.262, 0.028], [3.949, 7.664, 3.177], [9.205, 7.482, 2.556], [9.147, 1.968, 6.625], [7.499, 6.642, 9.119], [6.126, 9.186, 8.943], [2.328, 1.825, 10.244], [3.793, 8.628, 7.178], [6.279, 1.1, 6.78], [2.813, 4.375, 8.487], [4.55, 3.656, 7.072], [8.163, 1.08, 8.934]]}}, "run_times": ["a learned potential's quench at 7 K/ps in LAMMPS, 4 melts to a run, 4 runs (398 to 403 atoms): 3,097 to 4,918 s each on 4 vCPUs (AMD EPYC, Intel Xeon).", "a learned potential's quench of 6 small cells in LAMMPS (82 atoms): 295 s on 4 vCPUs (AMD EPYC).", "r²SCAN relaxation, 6 runs (77 to 82 atoms): 29 to 69 s each on 16 vCPUs (AMD EPYC, Intel Xeon).", "r²SCAN single point, 6 runs (77 to 82 atoms): 5 to 18 s each on 16 vCPUs (AMD EPYC, Intel Xeon).", "HSE06 single point, 6 runs (77 to 82 atoms): 13 to 22 s each on 16 vCPUs (AMD EPYC, Intel Xeon)."]}